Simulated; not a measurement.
{"formula": "La6IrBr10", "space_group": "P-1", "property": "effective masses", "method": {"name": "r²SCAN+rVV10 without spin–orbit coupling or phonons, as the bare bands' conductivity masses, averaged over each edge's carriers at 300 K", "program": "The DFT code and BoltzTraP2 26.3.1"}, "notes": ["A carrier's mass is the harmonic mean over directions.", "The distance to the next band is the least at one k-point, among the states within 0.1 eV of the edge.", "Spin–orbit coupling on its heavy atoms can change the masses markedly.", "The moments are held in their order, which a real crystal may have lost at 300 K. Another order, even of nearly the same energy, can halve or double a heavy mass.", "Values are capped at 50 mₑ. A heavier mass is only rough, and the interpolation's noise can make it far too light.", "The remaining notes are on the crystal's structure and ground state.", "r²SCAN+rVV10 can choose the wrong magnetic order, or give one to a crystal that really has none."], "caution": "Some of these results are doubtful; see the notes after them.", "structure": {"cell": {"a": 7.735, "b": 9.499, "c": 9.586, "alpha": 111.11, "beta": 97.33, "gamma": 108.22}, "sites": [["La", "2i", 0.0157, 0.6942, 0.8954], ["La", "2i", 0.1355, 0.0495, 0.7481], ["La", "2i", 0.3852, 0.1583, 0.2017], ["Ir", "1a", 0, 0, 0], ["Br", "2i", 0.0983, 0.3743, 0.8322], ["Br", "2i", 0.1819, 0.7241, 0.6282], ["Br", "2i", 0.2634, 0.0692, 0.4551], ["Br", "2i", 0.3898, 0.4897, 0.2868], ["Br", "2i", 0.442, 0.8241, 0.0765]], "relaxed_in": "r²SCAN+rVV10", "starting_structure": "a guess, made by putting other elements into another crystal's structure, and relaxing or resizing it with learned potentials"}, "values": {"electron_mass_mₑ": 23, "electron_masses_by_direction_mₑ": {"at 3° from b": 12, "at 23° from [111]": 37, "at 8° from [10−1]": "over 50"}, "electron_density_of_states_mass_mₑ": 8.7, "effective_density_of_conduction_states_at_300_K_per_cm3": 6.4e+20, "distance_to_the_next_conduction_band_of_its_spin_eV": 0.31, "hole_mass_mₑ": 2.0, "hole_masses_by_direction_mₑ": {"at 10° from c": 1.1, "at 14° from a": 2.4, "at 16° from the normal to the ac plane": 5.1}, "hole_density_of_states_mass_mₑ": 1.9, "effective_density_of_valence_states_at_300_K_per_cm3": 6.5e+19, "distance_to_the_next_valence_band_of_its_spin_eV": 0.05}, "ground_state": {"method": "r²SCAN+rVV10", "program": "dft", "energy_above_hull_meV_per_atom": 36, "magnetic_order": "antiferromagnetic"}, "notes_on_the_results": {"notes": ["Electrons: 11.6 mₑ at 3° from b, 36.7 at 23° from [111] and 55 at 8° from [10−1], with a harmonic mean of 22.8. Their density-of-states mass, with all bands and valleys, is 8.70 mₑ. At the edge's own wavevector, the next band of its spin lies 0.50 eV higher. Among the states within 0.1 eV of the edge, that vertical distance falls to about 0.31 eV.", "The gap of these bands, 0.25 eV, is well under HSE06's, 0.57, so their edges may be other states than the real ones, or have other shapes.", "The magnetic cell is twice as large as the crystal's primitive cell. That folds the bands, so the next band can be the same one, brought from another wavevector.", "The remaining notes are on the crystal's structure and ground state.", "Each spin is spread over several atoms or lies between them. The spin density's absolute value adds up to 1.27 μB per formula unit, and the moments within atomic spheres, without their signs, to 0.39. The state that counts as parallel spins has a net moment of 1.00 μB per formula unit.", "The ground state's band edges weren't searched for again with spin–orbit coupling, so its gap with that may be too wide.", "In r²SCAN+rVV10, a gap as narrow as this crystal's is often half the real one, or less.", "Another opposed order of its spins, which wasn't relaxed, may lie as low, and would have somewhat different moments and bands."], "on_the_method": {"known_error": "We have no test on magnets or on bands as narrow as its electrons', whose masses depend strongly on the functional, and whose real carriers often hop as small polarons."}}, "run_times": {"this_property": ["r²SCAN+rVV10 single point with band energies, 6 runs (34 atoms, 48 k-points, spin-polarised): from 71 s (bands at 1 k-point) to 13 min (bands at 320 k-points) on 16 vCPUs (Intel Xeon), summing to 40 min.", "BoltzTraP2, band interpolation and Boltzmann transport (34 atoms, 16 bands, 314 irreducible k-points): 6 s on 16 vCPUs (AMD EPYC).", "Together these used 11 vCPU-hours."]}}